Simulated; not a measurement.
{"material": "Pnma LaYO₃(100) on Fm-3m PbS(110)", "family": "junctions of semiconductors and insulators", "design": {"substrate": "PbS", "film": "LaYO3", "fit": 1}, "method": "One abrupt interface between two stoichiometric slabs in vacuum, at 0 K, with the film strained to the substrate. Indices are on the axes of each space group's standard setting. Each crystal was relaxed beforehand in r²SCAN+rVV10 in VASP. The learned potential PET-MAD ranked its faces and endings, and with D3 chose the arrangement, and but for magnetic metals and some other magnets set the film's thinning and inner displacements and each slab's far face, which DFT holds as they are. r²SCAN+rVV10 in our DFT code (PAW, 480 eV, dipole correction) relaxed up to 6 Å on each side of the interface, and the same atoms of each slab alone, for up to three pairs of endings. The values are those of the pair with the highest work of separation less the cost of its two cuts, which is the potential's. Band edges are those of the unstrained bulk crystals in HSE06, plus any spin–orbit shift, lined up by the atoms' potentials in each slab's middle, and followed to the interface along any field there. The spin–orbit shifts of PbS are HSE06's own, on that build. They're how far the whole zone's edges move, against the mean potential, when the coupling is turned on. The spin–orbit shifts of LaYO₃ are from r²SCAN in VASP.", "check_against_measurements": {"summary": "The valence offsets were compared with published measurements on 103 pairs, whatever face was measured, and the conduction offsets on 40, many of them derived from measured gaps. They were 0.91 and 0.93 eV off (root mean square). Half of the valence offsets were within 0.38 eV, but 19 missed by over 1 eV, and the worst by 3.9 eV. Sorted afterwards, those with a face that is said to be made neutral by a partly filled plane, or with a warning of a field, did no better than predicting no change, and those with a gap of over 6 eV were about 1.2 eV off. The work and the dipole are unchecked. About a fifth of the library was added after this comparison: most of its magnets, ordered alloys and semimetals, every crystal of over 24 atoms, and those with Pr, Nd or a noble gas.", "properties": {"valence offset": {"bar": "missed, with a mean error in a change of 0.92 eV, against a bar of 0.35 and 1.76 for predicting no change", "least_change_taken_as_resolved": "0.95 eV"}, "conduction offset": {"bar": "missed, with a mean error in a change of 0.70 eV, against a bar of 0.35 and 1.42 for predicting no change", "least_change_taken_as_resolved": "0.95 eV"}}}, "known_limit": "Our DFT code often warns that a k-mesh, which is shifted off Γ, lacks the crystal's symmetry. For 107 bulk crystals with that warning, the HSE06 gaps were within 0.1 eV of VASP's. Its effect on the slabs is untested.", "warnings": ["Nothing tests how far the two crystals would react in time, or whether this interface could be grown. Other faces, endings or oxygen contents can give very different values."], "caution": "Some of these results are doubtful; see the notes after them.", "substrate": {"formula": "PbS", "space_group": "Fm-3m", "lattice_lengths_A": [5.944, 5.944, 5.944], "face": "(110)", "cells_in_the_ending": 1, "outer_planes_before_relaxing": "PbS, PbS at 2.1 Å", "on_the_relaxed_bare_face": "each element's outermost atom lies at a depth of 0.0 Å for Pb and 0.1 Å for S", "hse06_gap_eV": 0.3, "r2scan_rvv10_gap_without_spin_orbit_coupling_eV": 0.59, "spin_orbit_coupling_included": true, "bare_ionisation_energy_eV": 4.57, "bare_electron_affinity_eV": 4.26}, "film": {"formula": "LaYO3", "space_group": "Pnma", "lattice_lengths_A": [6.075, 8.487, 5.868], "face": "(100)", "cells_in_the_ending": 1, "outer_planes_before_relaxing": "O₂, LaO at 0.8 Å, Y₂ at 1.2 Å, LaO at 1.5 Å", "on_the_relaxed_bare_face": "each element's outermost atom lies at a depth of 0.0 Å for O, 0.7 Å for La and 0.8 Å for Y", "note": "The lattice lengths are the unstrained crystal's, and the bare levels the strained film's.", "hse06_gap_eV": 6.29, "r2scan_rvv10_gap_without_spin_orbit_coupling_eV": 4.99, "spin_orbit_coupling_included": true, "bare_ionisation_energy_eV": 6.55, "bare_electron_affinity_eV": 0.26}, "fit": "1 cell of LaYO₃(100) on 2 of PbS(110), with [001] along [001], in 50.0 Å² and 104 atoms; the film is strained by +1.3% and −0.9% in the plane and −0.1% along its normal", "values": {"valence_offset_eV": -2.55, "conduction_offset_eV": 3.44, "work_of_separation_J_per_m2": 1.06, "shortest_distance_across_A": 2.3, "interface_dipole_eV": -0.57, "alignment": "straddling (type I), with the lower conduction edge in PbS and the higher valence edge in PbS"}, "standard_errors": {}, "definitions": {"valence_offset_eV": "The film's valence edge less the substrate's.", "conduction_offset_eV": "The film's conduction edge less the substrate's.", "work_of_separation_J_per_m2": "The energy to part the interface into two relaxed slabs, with the film still strained.", "shortest_distance_across_A": "The shortest distance between an atom of the substrate and one of the film.", "interface_dipole_eV": "How far joining raises the film's levels against the substrate's, from where a common vacuum level puts them."}, "search": ["the learned potential PET-MAD, with D3's dispersion, relaxed 32 placings, and has a work of separation of 1.06 J/m² for this one", "PbS ends, before relaxing and in one cell of its face, in PbS, PbS at 2.1 Å", "LaYO₃ ends, before relaxing and in one cell of its face, in O₂, LaO at 0.8 Å, Y₂ at 1.2 Å, LaO at 1.5 Å"], "other_endings": [], "bonding": "shortest distance across 2.30 Å (O–Pb, the film's atom first); contacts within 1.17 times their covalent radii and 0.7 Å of both atoms' shortest: O–Pb 4.0 per nm² at 2.30 Å, Y–S 4.0 per nm² at 2.93–3.03 Å, La–S 2.0 per nm² at 3.09 Å", "structure": {"cell_A": [[0.0, 5.944, 0.0], [-8.407, 0.0, 0.0], [0.0, 0.0, 53.76]], "symbols": "Pb S Pb S Pb S Pb S Pb S Pb S Pb S Pb S Pb S Pb S Pb S Pb S Pb S Pb S Pb S Pb S Pb S Pb S Pb S Pb S Pb S Pb S O O O La Y Y La O O O O O O La Y Y La O O O O O O La Y Y La O O O O O O La Y Y La O O O O O O La Y Y La O O O O O O La Y Y La O O O", "substrate_atoms": 44, "positions_from_the_learned_potential_A": [[-4.2, 0.22, 6.95], [-4.21, 2.88, 7.03], [-2.1, 3.02, 8.87], [-2.1, 0.03, 8.8], [-4.2, 0.08, 11.17], [-4.2, 2.87, 11.2], [-2.1, 2.97, 13.2], [-2.1, 0.0, 13.2], [-4.2, 0.0, 15.3], [-4.2, 2.97, 15.3], [-2.1, 2.97, 17.4], [-2.1, 0.0, 17.4], [-4.2, 0.0, 19.5], [-4.2, 2.97, 19.5], [-2.1, 2.97, 21.6], [-2.1, 0.0, 21.6], [-4.23, 0.01, 23.65], [-4.28, 2.97, 23.66], [-2.21, 2.87, 26.13], [-2.06, 0.05, 25.81], [-4.5, 5.68, 27.76], [-3.97, 2.3, 28.44], [-8.41, 0.22, 6.95], [-0.0, 2.88, 7.03], [-6.31, 3.02, 8.87], [-6.3, 0.03, 8.8], [-0.0, 0.08, 11.17], [-8.4, 2.87, 11.2], [-6.3, 2.97, 13.2], [-6.3, 0.0, 13.2], [0.0, 0.0, 15.3], [0.0, 2.97, 15.3], [-6.3, 2.97, 17.4], [-6.3, 0.0, 17.4], [0.0, 0.0, 19.5], [0.0, 2.97, 19.5], [-6.3, 2.97, 21.6], [-6.3, 0.0, 21.6], [-0.08, 5.94, 23.7], [-8.4, 2.98, 23.88], [-6.42, 2.94, 25.81], [-6.29, 0.15, 25.68], [-0.06, 5.88, 27.77], [-0.14, 2.93, 27.94], [-0.95, 2.82, 46.81], [-4.88, 2.82, 46.81], [-2.92, 5.89, 46.38], [-7.12, 3.53, 46.15], [-4.92, 0.8, 45.95], [-0.92, 0.8, 45.95], [-2.92, 3.68, 45.87], [-7.12, 1.26, 45.73], [-0.21, 4.87, 44.8], [-5.63, 4.87, 44.8], [-1.35, 1.71, 44.07], [-4.5, 1.7, 44.07], [-2.92, 4.38, 43.41], [-7.12, 0.49, 43.32], [-5.01, 3.62, 43.0], [-0.83, 3.62, 43.0], [-2.93, 0.69, 42.64], [-7.12, 2.85, 42.71], [-0.23, 5.4, 41.79], [-5.6, 5.42, 41.8], [-1.4, 2.44, 41.12], [-4.43, 2.43, 41.12], [-2.91, 5.77, 40.31], [-7.12, 3.68, 40.24], [-5.02, 0.61, 39.94], [-0.81, 0.61, 39.94], [-2.91, 3.49, 39.65], [-7.12, 1.39, 39.57], [-0.23, 4.72, 38.77], [-5.6, 4.74, 38.76], [-1.39, 1.76, 38.08], [-4.43, 1.75, 38.08], [-2.92, 4.37, 37.28], [-7.11, 0.52, 37.2], [-5.02, 3.59, 36.91], [-0.81, 3.59, 36.91], [-2.92, 0.7, 36.61], [-7.12, 2.8, 36.54], [-0.23, 5.4, 35.73], [-5.6, 5.42, 35.73], [-1.4, 2.44, 35.05], [-4.43, 2.43, 35.05], [-2.91, 5.8, 34.17], [-7.12, 3.65, 34.09], [-5.02, 0.61, 33.91], [-0.81, 0.62, 33.91], [-2.93, 3.48, 33.54], [-7.12, 1.35, 33.57], [-0.26, 4.76, 32.67], [-5.53, 4.72, 32.71], [-1.41, 1.88, 32.06], [-4.45, 1.81, 32.06], [-2.93, 4.27, 31.19], [-7.12, 0.6, 31.23], [-5.09, 3.61, 30.8], [-0.75, 3.66, 30.79], [-2.89, 0.6, 30.8], [-7.12, 2.84, 30.91], [-0.68, 5.77, 29.98], [-5.46, 5.58, 29.84]], "relaxed_positions_A": [[-4.2, 0.22, 6.95], [-4.21, 2.88, 7.03], [-2.1, 3.02, 8.87], [-2.1, 0.03, 8.8], [-4.2, 0.08, 11.17], [-4.2, 2.87, 11.2], [-2.1, 2.97, 13.2], [-2.1, 0.0, 13.2], [-4.2, 0.0, 15.3], [-4.2, 2.97, 15.3], [-2.1, 2.97, 17.4], [-2.1, 0.0, 17.4], [-4.2, 0.0, 19.5], [-4.2, 2.97, 19.5], [-2.1, 2.97, 21.6], [-2.1, 0.0, 21.6], [-4.22, 0.01, 23.66], [-4.25, 2.98, 23.64], [-2.22, 2.87, 26.11], [-2.07, 0.05, 25.8], [-4.5, 5.67, 27.75], [-3.93, 2.28, 28.45], [-8.41, 0.22, 6.95], [-0.0, 2.88, 7.03], [-6.31, 3.02, 8.87], [-6.3, 0.03, 8.8], [-0.0, 0.08, 11.17], [-8.4, 2.87, 11.2], [-6.3, 2.97, 13.2], [-6.3, 0.0, 13.2], [0.0, 0.0, 15.3], [0.0, 2.97, 15.3], [-6.3, 2.97, 17.4], [-6.3, 0.0, 17.4], [0.0, 0.0, 19.5], [0.0, 2.97, 19.5], [-6.3, 2.97, 21.6], [-6.3, 0.0, 21.6], [-0.09, 5.94, 23.7], [-8.39, 2.99, 23.87], [-6.42, 2.95, 25.82], [-6.29, 0.12, 25.68], [-0.06, 5.88, 27.77], [-0.11, 3.04, 27.88], [-0.96, 2.8, 46.81], [-4.89, 2.8, 46.81], [-2.92, 5.88, 46.38], [-7.13, 3.51, 46.15], [-4.93, 0.78, 45.95], [-0.92, 0.78, 45.95], [-2.92, 3.67, 45.87], [-7.13, 1.25, 45.73], [-0.22, 4.86, 44.8], [-5.64, 4.86, 44.8], [-1.36, 1.69, 44.07], [-4.51, 1.69, 44.07], [-2.93, 4.36, 43.41], [-7.13, 0.48, 43.32], [-5.02, 3.6, 43.0], [-0.84, 3.6, 43.0], [-2.93, 0.68, 42.64], [-7.13, 2.84, 42.71], [-0.23, 5.39, 41.8], [-5.61, 5.4, 41.8], [-1.41, 2.43, 41.12], [-4.44, 2.42, 41.12], [-2.92, 5.76, 40.31], [-7.13, 3.66, 40.24], [-5.02, 0.6, 39.94], [-0.82, 0.6, 39.94], [-2.92, 3.48, 39.65], [-7.12, 1.38, 39.57], [-0.24, 4.71, 38.77], [-5.61, 4.73, 38.76], [-1.4, 1.75, 38.09], [-4.44, 1.74, 38.08], [-2.92, 4.35, 37.28], [-7.12, 0.51, 37.2], [-5.02, 3.57, 36.91], [-0.82, 3.57, 36.91], [-2.92, 0.69, 36.61], [-7.13, 2.79, 36.54], [-0.23, 5.39, 35.73], [-5.61, 5.4, 35.73], [-1.41, 2.43, 35.05], [-4.44, 2.42, 35.05], [-2.92, 5.79, 34.15], [-7.13, 3.64, 34.09], [-5.03, 0.6, 33.91], [-0.82, 0.61, 33.91], [-2.93, 3.47, 33.53], [-7.13, 1.33, 33.58], [-0.27, 4.76, 32.66], [-5.54, 4.72, 32.69], [-1.4, 1.88, 32.07], [-4.48, 1.81, 32.06], [-2.93, 4.25, 31.18], [-7.13, 0.58, 31.23], [-5.1, 3.6, 30.79], [-0.76, 3.65, 30.77], [-2.91, 0.58, 30.82], [-7.13, 2.83, 30.89], [-0.69, 5.77, 29.98], [-5.45, 5.58, 29.84]], "largest_force_eV_per_A": 0.061}, "notes_on_the_results": {"warnings": ["Spin–orbit coupling may close or invert PbS's gap, so its edges may be out by a few tenths of an eV.", "The comparison with measurements had no search of the whole zone, and took every spin–orbit shift from r²SCAN, so it doesn't test how the edges of PbS and LaYO₃ are found here."]}, "run_times": ["structure search with the learned potential PET-MAD and D3 (104 atoms): 169 s on 16 vCPUs (AMD EPYC).", "r²SCAN+rVV10 potentials and edges of a bulk crystal in our DFT code, 2 runs (2 to 20 atoms): 5 to 8 s each on 16 vCPUs (AMD EPYC).", "HSE06 band edges of a bulk crystal in our DFT code (2 atoms): 8 s on 16 vCPUs (AMD EPYC).", "HSE06 band edges of a bulk crystal in our DFT code (20 atoms): 29 s on 60 vCPUs (AMD EPYC).", "r²SCAN+rVV10 relaxation of a slab in our DFT code, 3 runs (44 to 104 atoms): 35 to 557 s each on 16 vCPUs (AMD EPYC, Intel Xeon).", "r²SCAN+rVV10 single point of a slab in our DFT code, 3 runs (44 to 104 atoms): 32 to 133 s each on 16 vCPUs (AMD EPYC, Intel Xeon).", "HSE06 band edges of PbS, at listed points and over the zone, in our DFT code (2 atoms): 9 s on 16 vCPUs (AMD EPYC).", "HSE06 band edges of PbS over the zone, without and with spin–orbit coupling, each started from r²SCAN, in our DFT code (2 atoms): 54 s on 16 vCPUs (Intel Xeon).", "HSE06 band edges of LaYO₃, at listed points and over the zone, in our DFT code (20 atoms): 23 s on 16 vCPUs (AMD EPYC)."]}